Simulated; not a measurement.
{"property": "nucleation of a metal on a surface: a small cluster, flat against heaped", "metal": "Pd", "atoms": 5, "substrate": "TiN(111), with a full layer of F in the places of the next N", "series": ["Pd clusters on TiN(111), with a full layer of F in the places of the next N, by the number of atoms", "Clusters of 5 atoms on TiN(111), with a full layer of F in the places of the next N, by the metal", "Clusters of 5 Pd atoms, by the substrate"], "slab": "The slab was cut from the bulk crystal, with 7 atomic layers, of which 4 are Ti. The lowest 3 are held at the bulk's places. A held layer of O covers its back. Its cell has 108 atoms. The full, ordered layer is an idealised ending.", "method": "Plane-wave PAW DFT, with a dipole correction, a 3×3 k-mesh and 0.15 eV of Gaussian smearing, from which the energies are extrapolated to none. r²SCAN+rVV10 (cutoff 570 eV) chose the structures. RPBE (510 eV) and PBEsol (510 eV) relaxed those again wherever they give a value, with no wider search. All are on r²SCAN+rVV10's lattice. In the DFT code each final energy had a search for lower electronic states with collinear spins, which doesn't try every magnetic order. There is no spin–orbit, zero-point or thermal term, and no vibrations were calculated. The free atom is in each method's lowest state, which needn't be the real atom's.", "search": "The learned potentials PET-MAD-S v1.6.0 and PET-OMat-S v1.0.0 (with D3) and a third one relaxed 486 random, grown and altered starts, and any that split or came within 4.3 Å of its periodic image was dropped. r²SCAN+rVV10 at 450 eV on a 2×2 k-mesh shifted off Γ began to relax 24 of their low structures, and went on with 11, of which 4 had the full settings. A potential also chose some of the relaxations' steps, but every structure here ends on DFT's own forces (at most 0.06 eV/Å, or 0.08 in the other relaxed methods).", "definitions": "A cluster is heaped if an atom sits on top of others, or stands over 1.2 Å above one and clearly further from the slab, so an upright one counts. Any other is called flat, and can be tilted, puckered or even three-dimensional. Either may be a saddle. One under which a bond of the slab has parted counts apart, as reacted. Reactions, alloying and defects weren't searched for. But for their difference, the energies are of the lower of flat and heaped, and a positive binding is a gain.", "known_errors": "This method missed our own marks against measurements. In r²SCAN+rVV10, dimers' binding on metals had a median error of 47% (0.09 eV; always guessing the measured median gives 34%), too strong in 6 of 14, with the right sign in 10 of 11 changes over 0.1 eV. Lone atoms' binding, nearly all on metals, had a median error of 26% (0.53 eV; always guessing the measured median gives 15%), too strong in 21 of 26, with the right sign in 48 of 62 changes over 0.1 eV. Whether the flat cluster of six is the lower gave the observed wetting in 50 of 59 pairs, and wrongly said 'wets' in 9 and 'does not wet' in 0, while guessing that metals alone are wetted gets 50. No nitride, silica or passivated face was among these. A search of twice the effort from another seed, on 25 random pairs of this sort, ended over 0.1 eV lower for 8 of 129 structures and as much higher for 1 (by at most 1.2 eV, or 11% of that one's binding against free atoms). It found 6 forms that the first hadn't, and missed 3. With a denser mesh (and a metal one layer thicker) or a wider sheet, the binding per atom of 12 clusters of four against free atoms moved by at most 0.09 eV (2%). Heaped less flat moved by at most 0.11 eV (10% of its mean size), but for one case whose new search missed the lowest heap, by 2.0 eV.", "doubts": ["Bulk Pd is magnetic in r²SCAN+rVV10 and RPBE, which the real metal isn't.", "Some of these results are doubtful; see the notes after them."], "energies_eV": {"binding per atom, against lone adatoms": {"r²SCAN+rVV10": 1.11, "PBEsol": 1.13}, "binding of the last atom, against a lone adatom": {"r²SCAN+rVV10": 1.54, "PBEsol": 1.58}, "energy per atom over the bulk metal": {"r²SCAN+rVV10": 2.22, "RPBE": 1.58, "PBEsol": 2.32}, "binding per atom, against free atoms": {"r²SCAN+rVV10": 2.22, "RPBE": 1.51, "PBEsol": 2.12}, "binding against two clusters, of 3 and 2 atoms": {"r²SCAN+rVV10": 3.86, "RPBE": 3.31}}, "agreement_on_the_sign": {"binding per atom, against lone adatoms": "all 2 methods agree"}, "forms_not_found": {"flat": "Of the flat structures that r²SCAN+rVV10 followed, 8 became heaped and 2 reacted with the surface."}, "reacted_over_the_lowest_intact_in_r²SCAN+rVV10_eV": -0.6, "structures_in_r²SCAN+rVV10": {"surface_cell_ang": [[10.35, 0.0], [-5.17, 8.96]], "heaped": {"shape": "three-dimensional", "raised_atoms": 1, "distances_between_neighbours_ang": [2.52, 2.52, 2.56, 2.56, 2.56, 2.57, 2.65, 2.66], "each_atom's_nearest_in_the_slab_ang": ["F 2.60", "F 2.69, F 2.99", "F 2.69, F 3.00", "F 2.60", "F 4.37"], "heights_over_the_clean_slab's_highest_atom_but_H_ang": [2.36, 2.31, 2.32, 2.36, 4.23], "largest_move_of_a_slab_atom_but_H_ang": 0.13, "bader_charge_e": 0.36, "atoms'_Hirshfeld_moments_muB": [0.5, 0.4, 0.4, 0.5, 0.4], "moment_of_the_cell_muB": 2.2, "work_function_eV": 4.08, "binding_within_the_cluster_lifted_off_and_frozen_eV": 10.04, "binding_of_that_frozen_cluster_to_the_slab_eV": 1.04, "distance_to_its_periodic_image_ang": 6.9, "atoms_from_its_middle_ang": ["Pd 1.72 0.48 -0.35", "Pd 0.46 -1.75 -0.41", "Pd -1.73 -0.50 -0.40", "Pd -0.47 1.73 -0.36", "Pd 0.02 0.04 1.52"], "nearest_slab_atoms_ang": ["F 2.56 1.36 -2.65", "F -0.10 2.90 -2.65", "F -2.66 -1.62 -2.66", "F -0.08 -3.11 -2.66", "F -0.06 -0.09 -2.85", "F 2.56 -1.59 -2.69", "F -2.66 1.43 -2.69"]}, "reacted": {"shape": "three-dimensional", "distances_between_neighbours_ang": [2.54, 2.54, 2.55, 2.59, 2.65, 2.65, 2.75, 2.77, 2.77], "each_atom's_nearest_in_the_slab_ang": ["F 3.69", "Ti 2.41, F 2.41", "F 3.79", "F 2.65", "F 2.42, Ti 2.44"], "heights_over_the_clean_slab's_highest_atom_but_H_ang": [3.3, 0.99, 3.32, 2.52, 0.98], "slab_bonds_parted": {"F–Ti": 3}, "largest_move_of_a_slab_atom_but_H_ang": 1.74, "bader_charge_e": -0.61, "atoms'_Hirshfeld_moments_muB": [0.4, 0.0, 0.4, 0.4, 0.0], "moment_of_the_cell_muB": 1.1, "work_function_eV": 4.31, "distance_to_its_periodic_image_ang": 7.4, "atoms_from_its_middle_ang": ["Pd -0.44 -1.70 1.08", "Pd 0.41 -0.93 -1.24", "Pd 1.02 0.38 1.10", "Pd -1.39 0.52 0.29", "Pd 0.41 1.73 -1.24"], "nearest_slab_atoms_ang": ["Ti -0.71 -1.04 -3.37", "F 2.66 -0.82 -2.09", "F 2.68 1.74 -2.10", "Ti -0.72 1.95 -3.39", "F -1.88 0.46 -2.31", "Ti 1.79 0.46 -3.38", "F -1.72 -2.58 -2.26", "Ti 1.83 -2.38 -3.34", "F -1.71 3.48 -2.25", "Ti 1.83 3.28 -3.33", "F 1.00 -4.03 -2.26"]}}, "lone_adatom": {"binding_against_the_free_atom_eV": {"r²SCAN+rVV10": 1.11, "PBEsol": 0.99}, "in_r²SCAN+rVV10": {"each_atom's_nearest_in_the_slab_ang": ["F 2.17, F 2.17, Ti 2.42"], "heights_over_the_clean_slab's_highest_atom_but_H_ang": [0.89], "largest_move_of_a_slab_atom_but_H_ang": 0.78, "bader_charge_e": 0.14, "atoms'_Hirshfeld_moments_muB": [0.0], "moment_of_the_cell_muB": 0.0, "work_function_eV": 4.0}}, "free_atom's_unpaired_electrons": {"r²SCAN+rVV10": 0.0, "RPBE": 0.0, "PBEsol": 0.0}, "bulk_metal_cohesive_energy_eV": {"r²SCAN+rVV10": 4.44, "RPBE": 3.09, "PBEsol": 4.44}, "clean_slab_in_r²SCAN+rVV10": {"work_function_eV": 4.28}, "other_runs": "Those of the lone adatom, the clean slab and the other references are in this pair's record of two atoms, and each smaller cluster's in its own.", "notes_on_the_results": {"doubts": ["With 2, 3, 4 and 5 Pd a reacted structure lies lower in r²SCAN+rVV10, so the intact ones that the energies use are only metastable."]}, "run_times": ["relaxations with a learned potential, and not DFT, 4 runs (113 atoms): 1 to 31 s each on one shared H100.", "search for a cluster's structures on the learned potential PET-MAD-S v1.6.0 (113 atoms): 909 s on 8 vCPUs (AMD EPYC).", "search for a cluster's structures on the learned potential PET-OMat-S v1.0.0 (113 atoms): 494 s on 8 vCPUs (AMD EPYC).", "r²SCAN+rVV10 points of a first look at a cluster (first steps chosen on PET-MAD-S v1.6.0, corrected to them), in the DFT code, 5 runs (113 atoms): 20 to 22 s each on one H100.", "r²SCAN+rVV10 points of a first look at a cluster (first steps chosen on PET-OMat-S v1.0.0, corrected to them), in the DFT code, 14 runs (113 atoms): 17 to 19 s each on one H100.", "r²SCAN+rVV10 points of a first look at a cluster, in the DFT code, 5 runs (113 atoms): 11 to 12 s each on one H100.", "r²SCAN+rVV10 points that relax a cluster (first steps chosen on PET-OMat-S v1.0.0, corrected to them), in the DFT code, 6 runs (113 atoms): 18 to 70 s each on one H100.", "r²SCAN+rVV10 points that relax a cluster, with the search for lower states (first steps chosen on PET-OMat-S v1.0.0, corrected to them), in the DFT code (113 atoms): 119 s on one H100.", "r²SCAN+rVV10 points that relax a cluster, with the search for lower states, in the DFT code, 3 runs (113 atoms): 148 to 182 s each on one H100.", "r²SCAN+rVV10 points that relax a cluster, with the search for lower states (first steps chosen on PET-MAD-S v1.6.0, corrected to them), in the DFT code (113 atoms): 139 s on one H100.", "RPBE points that relax a cluster, with the search for lower states, in the DFT code (113 atoms): 75 s on one H100.", "PBEsol points that relax a cluster, with the search for lower states, in the DFT code (113 atoms): 55 s on one H100.", "r²SCAN+rVV10 single points of a cluster lifted off its slab, with the search for lower states, in the DFT code (5 atoms): 12 s on one H100."]}